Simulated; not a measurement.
{"formula": "GeO", "space_group": "Pbcm", "property": "band gap", "method": {"name": "HSE06, without phonons or spin–orbit coupling, but for the values that name the coupling", "program": "dft", "known_error": "In our tests on 31 oxides and halides of Zn, Cd, Ga, In, Ge, Sn or Sb, HSE06's gap was nearly always narrower than the measured one, by 0.55 eV on average."}, "notes": ["HSE06's band edges were sought on its k-mesh, at points where the ground state's bands lie at or near their edges, and where its own levels pointed to a narrower gap. So a place that symmetry doesn't fix is usually taken from those bands, and is only rough.", "Coordinates of k are in the reciprocal axes of the conventional cell."], "caution": "The crystal's structure or ground state is in some doubt; see the notes after the results.", "values": {"band_gap_eV": 3.09, "gap_type": "indirect", "valence_top_at": "near k = (0, 0.11, 0)", "conduction_bottom_at": "near k = (0.5, 0.46, 0.33)", "least_direct_gap_eV": 3.63, "least_direct_gap_at": "near k = (0.16, 0, 0)", "band_gap_with_spin_orbit_eV": 3.08}, "structure": {"cell": {"a": 5.424, "b": 5.008, "c": 4.371}, "sites": [["Ge", "4d", 0.2164, 0.0269, 0.25], ["O", "4d", 0.1161, 0.3957, 0.25]], "relaxed_in": "r²SCAN+rVV10", "starting_structure": "a guess, made by putting other elements into another crystal's structure, and relaxing or resizing it with learned potentials"}, "ground_state": {"method": "r²SCAN+rVV10", "program": "dft", "energy_above_hull_meV_per_atom": 278, "band_gap_eV": 2.5, "magnetic_order": "none"}, "notes_on_the_results": {"notes": ["The gap with spin–orbit coupling is HSE06's, less the 0.01 eV that the coupling takes from the gap in r²SCAN on this structure.", "The remaining notes are on the crystal's structure and ground state.", "Another structure of this formula, one built by analogy with a form of PbO, in space group Pca2_1, lies 108 meV per atom below the crystal."]}, "run_times": {"this_property": ["HSE06 single point with band energies (8 atoms, 108 k-points, bands at 8 k-points): 12 s on 16 vCPUs (AMD EPYC).", "r²SCAN single point, 2 runs (8 atoms): 4 s (72 k-points) and 8 s (300 k-points) on 4 vCPUs (AMD EPYC).", "r²SCAN single point with band energies, 3 runs (8 atoms, 72 k-points): from 4 s (bands at 24 k-points) to 9 s (bands at 115 k-points) on 4 vCPUs (AMD EPYC), summing to 19 s.", "r²SCAN+SOC single point with band energies (8 atoms, 72 k-points, with a search for the band edges over many further k-points): 5 s on 16 vCPUs (AMD EPYC).", "Together these used 6.6 vCPU-minutes.", "Of these, the runs added for a study of the band edges with spin–orbit coupling (methods run: r²SCAN, r²SCAN+SOC) used 3.4 vCPU-minutes.", "A calculation may also rest on runs that weren't added for it."]}}